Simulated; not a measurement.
{"subject": "Diffusion of Mo along the Σ11 (113)[1-10] symmetric tilt boundary of Ir (fcc)", "series": ["Solutes and the host's own atoms diffusing along the Σ11 (113)[1-10] symmetric tilt boundary of Ir (fcc), in which the moving element changes", "Diffusion of Mo along grain boundaries of Ir (fcc), in which the boundary changes", "Diffusion of Mo along the Σ11 (113)[1-10] symmetric tilt boundary of metals, in which the host changes"], "method": "Plane-wave PAW r²SCAN, at a cutoff of 570 eV, with no spin–orbit coupling, zero-point energy, tunnelling or entropy. The periodic cell has 154 sites and one defect, 9.0 Å from its images. Its size is fixed, as are the atoms at its second boundary, 12.9 Å away. The perfect crystal's cell has 108 sites, and meshes that are about as dense. A learned potential proposed the defect's forms and the hops between them, some of several atoms at once, within about 4.5 Å of the boundary. An optimiser of ours then relaxed on r²SCAN's forces the forms that might be lowest, and the forms and saddles of the lowest routes, aiming at 0.03 eV/Å, on 4 k-points and with a Gaussian smearing of 0.25 eV. Those runs had no spin. It passed by those of the host's hops that the potential, corrected by the case's DFT results, put about 0.3 eV or more under their route's top. Hops in which atoms pass from site to site in a ring round the cell were left out. Each relaxed hop was traced from end to end, in steps that move no atom by more than about 1 Å, so a short one may have no points but its ends and its top. No frequencies were calculated. Each energy is a single point on 28 k-points, with a search for lower electronic states, extrapolated from a smearing of 0.15 eV. There the program solves a few k-points and interpolates to the rest, and the search's trials take a coarser mesh. The other methods are such single points on r²SCAN's deciding structures, on 28 k-points, scaled to their own volume of Ir: PBEsol (330 eV, lengths × 0.9959) and RPBE (330 eV, lengths × 1.011). Lengths, charges and moments are r²SCAN's. A route is a chain of hops that carries Mo on without end, at least partly along the named direction, and its migration barrier is its highest point over that defect's lowest form. A guest and its vacancy or extra atom travel together, within about half the cell's width, so routes on which they part are left out. Each activation energy counts from the lowest state in its own cell, so where the boundary binds the mover it can have a higher one than the crystal and still carry more. An activation energy adds the cost of forming that defect from the lowest state of Mo in the same cell, with the host's atoms taken from or given to the perfect crystal.", "known_errors": "In random cases without a gap, a second search, twice as hard and on another potential, changed the easiest direction's value by 0.03 eV on average (2% of the mean value), and by over 0.1 eV in 4 of 32, and the other direction's by 0.02 eV on average (1% of the mean value), and by over 0.1 eV in 3 of 32. In tests, mostly of metals' grain boundaries, a new search in a cell of about twice the area changed the easiest direction's value by 0.15 eV on average (8% of the mean value), and by over 0.1 eV in 7 of 12, and the other direction's by 0.13 eV on average (6% of the mean value), and by over 0.1 eV in 3 of 11. One ordered boundary or interface at 0 K isn't a real one, which is more disordered and has many routes.", "lab_check": "This sort missed its lab check, of activation energies in metals. Differences between guests in one metal were off by 0.41 eV, or 148% of their measured size. Differences between metals' self-diffusion were off by 0.50 eV, or 54% of their measured size. Most guests' measurements are of the triple product, which includes segregation, and were compared with the route's top over the guest in the perfect crystal. The median of three of our higher-energy boundaries stood for a polycrystal. Each was taken in its easiest direction, though a real polycrystal needs the harder ones too.", "clean_boundary": {"method": "r²SCAN", "crystal": "fcc", "sigma": 11, "disorientation_deg": 50.48, "energy_J_m2": 0.605, "excess_volume_A": 0.13, "work_of_separation_J_m2": 5.66, "roomiest_hole_radius_A": 2.08, "roomiest_hole_radius_in_the_bulk_A": 1.92, "repeat_in_coincidence_cells": 1, "found_by": "A search of 2,755 trials on interatomic potentials, ranked by the learned PET-MAD, varied the grains' slide, the boundary's number of atoms and its repeat, at the crystal's composition. r²SCAN relaxed the lowest candidates, and this is the lowest of those that ended soundly, or the simplest that ties with it."}, "in_the_perfect_crystal": [{"defect": "Mo on a site", "searched": {"PET-MAD": {"starts": 5, "forms": 1}, "r²SCAN": {"forms": 1}}, "forms": [{"form": "A", "Mo": {"neighbours_A": {"Ir": [2.7, 2.7, 2.7, 2.7, 2.7, 2.7, 2.7, 2.7, 2.7, 2.7, 2.7, 2.71]}, "next_atom_beyond_those_A": 3.84, "Voronoi_volume_A3": 14.0, "from_the_nearest_Ir_site_A": 0.0, "Bader_charge_e": 1.23}, "over_the_lowest_form_eV": {"r²SCAN": 0.0}}], "lowest_form_over_the_lowest_state_of_Mo_here_eV": {"r²SCAN": 0.0, "PBEsol": 0.0, "RPBE": 0.0}}, {"defect": "Mo in place of Ir, with one Ir vacancy", "searched": {"PET-MAD": {"starts": 20, "forms": 6, "paths": 12}, "r²SCAN": {"forms": 4, "paths": 2}}, "forms": [{"form": "A", "Mo": {"neighbours_A": {"Ir": [2.68, 2.68, 2.68, 2.68, 2.71, 2.71, 2.71, 2.72, 2.72, 2.72, 2.72, 2.76]}, "next_atom_beyond_those_A": 3.82, "Voronoi_volume_A3": 14.0, "from_the_nearest_Ir_site_A": 0.04, "Bader_charge_e": 1.24}, "emptiest_Ir_site_before_it_was_emptied": {"neighbours_A": {"Ir": [2.72, 2.72, 2.72, 2.72, 2.72, 2.72, 2.72, 2.72, 2.72, 2.72, 2.72, 2.72]}, "next_atom_beyond_those_A": 3.84, "Voronoi_volume_A3": 14.2}, "nearest_atom_to_that_site_now_A": 2.68, "Mo_to_that_A": 5.39, "over_the_lowest_form_eV": {"r²SCAN": 0.0}}, {"form": "B", "Mo": {"neighbours_A": {"Ir": [2.7, 2.7, 2.7, 2.7, 2.7, 2.7, 2.7, 2.71, 2.71, 2.71, 2.71, 2.71]}, "next_atom_beyond_those_A": 3.84, "Voronoi_volume_A3": 14.0, "from_the_nearest_Ir_site_A": 0.0, "Bader_charge_e": 1.23}, "emptiest_Ir_site_before_it_was_emptied": {"neighbours_A": {"Ir": [2.72, 2.72, 2.72, 2.72, 2.72, 2.72, 2.72, 2.72, 2.72, 2.72, 2.72, 2.72]}, "next_atom_beyond_those_A": 3.84, "Voronoi_volume_A3": 14.2}, "nearest_atom_to_that_site_now_A": 2.66, "Mo_to_that_A": 7.19, "over_the_lowest_form_eV": {"r²SCAN": 0.05}}, {"form": "C", "Mo": {"neighbours_A": {"Ir": [2.66, 2.66, 2.66, 2.66, 2.69, 2.69, 2.71, 2.73, 2.73, 2.73, 2.73]}, "next_atom_beyond_those_A": 3.77, "Voronoi_volume_A3": 15.0, "from_the_nearest_Ir_site_A": 0.05, "Bader_charge_e": 1.23}, "emptiest_Ir_site_before_it_was_emptied": {"neighbours_A": {"Ir": [2.72, 2.72, 2.72, 2.72, 2.72, 2.72, 2.72, 2.72, 2.72, 2.72, 2.72, 2.72]}, "next_atom_beyond_those_A": 3.84, "Voronoi_volume_A3": 14.2}, "nearest_atom_to_that_site_now_A": 2.67, "Mo_to_that_A": 2.67, "over_the_lowest_form_eV": {"r²SCAN": 0.25}}], "lowest_form_over_the_lowest_state_of_Mo_here_eV": {"r²SCAN": 1.59, "PBEsol": 1.84, "RPBE": 1.51}, "main_hops": [{"hop": 1, "between_forms": ["C", "C"], "atoms_that_move_A": [["Mo", 2.61]], "Mo_at_the_top": {"neighbours_A": {"Ir": [2.46, 2.46, 2.46, 2.46, 2.94, 2.95, 2.95, 2.95]}, "next_atom_beyond_those_A": 3.58, "Voronoi_volume_A3": 17.7, "Bader_charge_e": 1.22, "moment_muB": 0.59}, "top_over_its_two_ends_eV": {"r²SCAN": [2.79, 2.79]}, "top_over_the_lowest_form_eV": {"r²SCAN": 3.04}}], "lowest_route_in_any_direction": {"hops_in_a_repeat": 5, "repeat_A": 2.72, "highest_hop": 1, "migration_barrier_eV": {"r²SCAN": 3.04, "PBEsol": 3.13, "RPBE": 2.86}}}, {"defect": "Mo as an interstitial, or on a site beside an interstitial Ir atom", "not_calculated": "The learned potential put this defect's forms, and any routes that it found, over 1 eV above another's."}], "at_the_boundary": [{"defect": "Mo on a site", "searched": {"PET-MAD": {"starts": 20, "forms": 4}, "r²SCAN": {"forms": 4}}, "forms": [{"form": "A", "Mo": {"height_A": 2.32, "neighbours_A": {"Ir": [2.64, 2.64, 2.65, 2.7, 2.71, 2.71, 2.72, 2.74, 2.75, 2.75, 2.75, 2.75]}, "next_atom_beyond_those_A": 3.81, "Voronoi_volume_A3": 14.0, "from_the_nearest_Ir_site_A": 0.02, "Bader_charge_e": 1.23}, "over_the_lowest_form_eV": {"r²SCAN": 0.0}}, {"form": "B", "Mo": {"height_A": 3.54, "neighbours_A": {"Ir": [2.67, 2.67, 2.7, 2.7, 2.7, 2.7, 2.7, 2.71, 2.71, 2.72, 2.72, 2.72]}, "next_atom_beyond_those_A": 3.84, "Voronoi_volume_A3": 13.9, "from_the_nearest_Ir_site_A": 0.02, "Bader_charge_e": 1.22}, "over_the_lowest_form_eV": {"r²SCAN": 0.1}}, {"form": "C", "Mo": {"height_A": 0.0, "neighbours_A": {"Ir": [2.71, 2.71, 2.72, 2.72, 2.73, 2.73, 2.74, 2.74, 2.74, 2.74, 2.8, 2.8]}, "next_atom_beyond_those_A": 3.89, "Voronoi_volume_A3": 14.8, "from_the_nearest_Ir_site_A": 0.01, "Bader_charge_e": 1.21}, "over_the_lowest_form_eV": {"r²SCAN": 0.11}}], "lowest_form_over_the_lowest_state_of_Mo_here_eV": {"r²SCAN": 0.0, "PBEsol": 0.0, "RPBE": 0.0}}, {"defect": "Mo in place of Ir, with one Ir vacancy", "searched": {"PET-MAD": {"starts": 103, "forms": 81, "paths": 175}, "r²SCAN": {"forms": 34, "paths": 19, "further_tops_looked_at": 3}}, "forms": [{"form": "A", "Mo": {"height_A": 3.52, "neighbours_A": {"Ir": [2.65, 2.66, 2.67, 2.7, 2.7, 2.71, 2.72, 2.72, 2.73, 2.73, 2.73, 2.76]}, "next_atom_beyond_those_A": 3.8, "Voronoi_volume_A3": 14.0, "from_the_nearest_Ir_site_A": 0.05, "Bader_charge_e": 1.23}, "emptiest_Ir_site_before_it_was_emptied": {"height_A": 1.29, "neighbours_A": {"Ir": [2.58, 2.67, 2.67, 2.67, 2.67, 2.68, 2.72, 2.72, 2.76, 2.76, 2.8]}, "next_atom_beyond_those_A": 3.75, "Voronoi_volume_A3": 14.6}, "nearest_atom_to_that_site_now_A": 2.49, "Mo_to_that_A": 5.37, "over_the_lowest_form_eV": {"r²SCAN": 0.0}}, {"form": "B", "Mo": {"height_A": 2.3, "neighbours_A": {"Ir": [2.64, 2.64, 2.65, 2.7, 2.71, 2.71, 2.73, 2.74, 2.75, 2.75, 2.75, 2.76]}, "next_atom_beyond_those_A": 3.81, "Voronoi_volume_A3": 14.1, "from_the_nearest_Ir_site_A": 0.04, "Bader_charge_e": 1.23}, "emptiest_Ir_site_before_it_was_emptied": {"height_A": 1.29, "neighbours_A": {"Ir": [2.58, 2.67, 2.67, 2.67, 2.67, 2.68, 2.72, 2.72, 2.76, 2.76, 2.8]}, "next_atom_beyond_those_A": 3.75, "Voronoi_volume_A3": 14.6}, "nearest_atom_to_that_site_now_A": 2.49, "Mo_to_that_A": 5.14, "over_the_lowest_form_eV": {"r²SCAN": 0.03}}, {"form": "C", "Mo": {"height_A": 1.3, "neighbours_A": {"Ir": [2.55, 2.64, 2.64, 2.65, 2.67, 2.7, 2.7, 2.73, 2.77, 2.79, 2.8]}, "next_atom_beyond_those_A": 3.73, "Voronoi_volume_A3": 14.4, "from_the_nearest_Ir_site_A": 0.04, "Bader_charge_e": 1.24}, "emptiest_Ir_site_before_it_was_emptied": {"height_A": 3.56, "neighbours_A": {"Ir": [2.67, 2.67, 2.7, 2.71, 2.71, 2.72, 2.72, 2.72, 2.72, 2.74, 2.74, 2.74]}, "next_atom_beyond_those_A": 3.83, "Voronoi_volume_A3": 14.1}, "nearest_atom_to_that_site_now_A": 2.57, "Mo_to_that_A": 5.37, "over_the_lowest_form_eV": {"r²SCAN": 0.07}}, {"form": "D", "Mo": {"height_A": 1.3, "neighbours_A": {"Ir": [2.54, 2.59, 2.61, 2.64, 2.66, 2.67, 2.73, 2.75, 2.78, 2.81]}, "next_atom_beyond_those_A": 3.65, "Voronoi_volume_A3": 15.5, "from_the_nearest_Ir_site_A": 0.05, "Bader_charge_e": 1.23}, "emptiest_Ir_site_before_it_was_emptied": {"height_A": 1.29, "neighbours_A": {"Ir": [2.58, 2.67, 2.67, 2.67, 2.67, 2.68, 2.72, 2.72, 2.76, 2.76, 2.8]}, "next_atom_beyond_those_A": 3.75, "Voronoi_volume_A3": 14.6}, "nearest_atom_to_that_site_now_A": 2.49, "Mo_to_that_A": 2.67, "over_the_lowest_form_eV": {"r²SCAN": 0.17}}, {"form": "E", "Mo": {"height_A": 2.29, "neighbours_A": {"Ir": [2.66, 2.66, 2.67, 2.67, 2.69, 2.69, 2.7, 2.71, 2.75, 2.78, 2.78]}, "next_atom_beyond_those_A": 3.74, "Voronoi_volume_A3": 15.2, "from_the_nearest_Ir_site_A": 0.07, "Bader_charge_e": 1.22}, "emptiest_Ir_site_before_it_was_emptied": {"height_A": 1.29, "neighbours_A": {"Ir": [2.58, 2.67, 2.67, 2.67, 2.67, 2.68, 2.72, 2.72, 2.76, 2.76, 2.8]}, "next_atom_beyond_those_A": 3.75, "Voronoi_volume_A3": 14.6}, "nearest_atom_to_that_site_now_A": 2.5, "Mo_to_that_A": 2.62, "over_the_lowest_form_eV": {"r²SCAN": 0.2}}, {"form": "F", "Mo": {"height_A": 1.27, "neighbours_A": {"Ir": [2.53, 2.64, 2.65, 2.65, 2.68, 2.68, 2.7, 2.74, 2.76, 2.79, 2.81]}, "next_atom_beyond_those_A": 3.71, "Voronoi_volume_A3": 14.4, "from_the_nearest_Ir_site_A": 0.02, "Bader_charge_e": 1.22}, "emptiest_Ir_site_before_it_was_emptied": {"height_A": 1.29, "neighbours_A": {"Ir": [2.58, 2.67, 2.67, 2.67, 2.67, 2.68, 2.72, 2.72, 2.76, 2.76, 2.8]}, "next_atom_beyond_those_A": 3.75, "Voronoi_volume_A3": 14.6}, "nearest_atom_to_that_site_now_A": 2.5, "Mo_to_that_A": 4.71, "over_the_lowest_form_eV": {"r²SCAN": 0.25}}, {"form": "G", "Mo": {"height_A": 1.32, "neighbours_A": {"Ir": [2.56, 2.6, 2.6, 2.69, 2.69, 2.7, 2.7, 2.73, 2.73, 2.79]}, "next_atom_beyond_those_A": 3.74, "Voronoi_volume_A3": 15.5, "from_the_nearest_Ir_site_A": 0.05, "Bader_charge_e": 1.23}, "emptiest_Ir_site_before_it_was_emptied": {"height_A": 2.34, "neighbours_A": {"Ir": [2.67, 2.67, 2.68, 2.72, 2.72, 2.74, 2.74, 2.74, 2.74, 2.74, 2.75, 2.75]}, "next_atom_beyond_those_A": 3.82, "Voronoi_volume_A3": 14.3}, "nearest_atom_to_that_site_now_A": 2.62, "Mo_to_that_A": 2.63, "over_the_lowest_form_eV": {"r²SCAN": 0.54}}], "lowest_form_over_the_lowest_state_of_Mo_here_eV": {"r²SCAN": 1.45, "PBEsol": 1.67, "RPBE": 1.36}, "main_hops": [{"hop": 1, "between_forms": ["one that isn't listed", "one that isn't listed"], "atoms_that_move_A": [["Ir", 1.4]], "Ir_at_the_top": {"height_A": 1.04, "neighbours_A": {"Ir": [2.48, 2.53, 2.57, 2.6, 2.69, 2.75, 2.91, 3.06]}, "next_atom_beyond_those_A": 3.27, "Voronoi_volume_A3": 17.3, "Bader_charge_e": 0.05}, "top_over_the_lowest_form_eV": {"r²SCAN": 1.26}}, {"hop": 2, "between_forms": ["one that isn't listed", "one that isn't listed"], "atoms_that_move_A": [["Ir", 1.41]], "Ir_at_the_top": {"height_A": 1.04, "neighbours_A": {"Ir": [2.48, 2.54, 2.57, 2.6, 2.69, 2.76, 2.9, 3.06]}, "next_atom_beyond_those_A": 3.27, "Voronoi_volume_A3": 17.3, "Bader_charge_e": 0.06}, "top_over_the_lowest_form_eV": {"r²SCAN": 1.27}}, {"hop": 3, "between_forms": ["D", "one that isn't listed"], "atoms_that_move_A": [["Ir", 2.66]], "Ir_at_the_top": {"height_A": 1.04, "neighbours_A": {"Ir": [2.48, 2.54, 2.57, 2.6, 2.69, 2.72, 2.93, 3.03]}, "next_atom_beyond_those_A": 3.3, "Voronoi_volume_A3": 17.3, "Bader_charge_e": 0.06}, "top_over_the_lowest_form_eV": {"r²SCAN": 1.32}}, {"hop": 4, "between_forms": ["D", "D"], "atoms_that_move_A": [["Mo", 2.63]], "Mo_at_the_top": {"height_A": 1.0, "neighbours_A": {"Ir": [2.46, 2.51, 2.56, 2.59, 2.63, 2.68, 2.92, 3.03]}, "next_atom_beyond_those_A": 3.3, "Voronoi_volume_A3": 17.1, "Bader_charge_e": 1.23}, "top_over_its_two_ends_eV": {"r²SCAN": [1.16, 1.16]}, "top_over_the_lowest_form_eV": {"r²SCAN": 1.33}}, {"hop": 5, "between_forms": ["one that isn't listed", "one that isn't listed"], "atoms_that_move_A": [["Mo", 2.54]], "Mo_at_the_top": {"height_A": 1.59, "neighbours_A": {"Ir": [2.42, 2.44, 2.49, 2.6, 2.79, 2.81]}, "next_atom_beyond_those_A": 3.15, "Voronoi_volume_A3": 17.6, "Bader_charge_e": 1.21}, "top_over_the_lowest_form_eV": {"r²SCAN": 2.64}}, {"hop": 6, "between_forms": ["one that isn't listed", "one that isn't listed"], "atoms_that_move_A": [["Ir", 2.74]], "Ir_at_the_top": {"height_A": 0.72, "neighbours_A": {"Mo": [2.38], "Ir": [2.42, 2.49, 2.64, 2.82, 2.85, 2.93]}, "next_atom_beyond_those_A": 3.38, "Voronoi_volume_A3": 18.2, "Bader_charge_e": -0.11}, "top_over_the_lowest_form_eV": {"r²SCAN": 2.67}}, {"hop": 7, "between_forms": ["F", "G"], "atoms_that_move_A": [["Ir", 2.6]], "Ir_at_the_top": {"height_A": 1.57, "neighbours_A": {"Ir": [2.43, 2.44, 2.53, 2.62, 2.75, 2.91]}, "next_atom_beyond_those_A": 3.19, "Voronoi_volume_A3": 17.9, "Bader_charge_e": 0.04}, "top_over_its_two_ends_eV": {"r²SCAN": [2.42, 2.13]}, "top_over_the_lowest_form_eV": {"r²SCAN": 2.67}}, {"hop": 8, "between_forms": ["E", "G"], "atoms_that_move_A": [["Mo", 2.57]], "Mo_at_the_top": {"height_A": 1.7, "neighbours_A": {"Ir": [2.46, 2.46, 2.53, 2.53]}, "next_atom_beyond_those_A": 2.9, "Voronoi_volume_A3": 17.5, "Bader_charge_e": 1.21}, "top_over_its_two_ends_eV": {"r²SCAN": [2.47, 2.13]}, "top_over_the_lowest_form_eV": {"r²SCAN": 2.67}}], "lowest_route_along_[1-10]": {"hops_in_a_repeat": 13, "repeat_A": {"[1-10]": 2.72, "[33-2]": 0.0}, "highest_hop": 4, "migration_barrier_eV": {"r²SCAN": 1.33, "PBEsol": 1.37, "RPBE": 1.28}}, "lowest_route_along_[33-2]": {"hops_in_a_repeat": 11, "repeat_A": {"[1-10]": 1.36, "[33-2]": 4.51}, "highest_hop": 8, "migration_barrier_eV": {"r²SCAN": 2.67, "PBEsol": 2.78, "RPBE": 2.51}}}, {"defect": "Mo as an interstitial, or on a site beside an interstitial Ir atom", "not_calculated": "The learned potential put this defect's forms, and any routes that it found, over 1 eV above another's."}], "result": {"in the perfect crystal": {"carried_in_r²SCAN_by": "Mo in place of Ir, with one Ir vacancy", "activation_energy_eV": {"r²SCAN": 4.63, "PBEsol": 4.96, "RPBE": 4.37}}, "along [1-10]": {"carried_in_r²SCAN_by": "Mo in place of Ir, with one Ir vacancy", "activation_energy_eV": {"r²SCAN": 2.78, "PBEsol": 3.05, "RPBE": 2.64}}, "along [33-2]": {"carried_in_r²SCAN_by": "Mo in place of Ir, with one Ir vacancy", "activation_energy_eV": {"r²SCAN": 4.13, "PBEsol": 4.45, "RPBE": 3.87}}, "segregation_energy_eV_negative_if_bound": {"r²SCAN": -0.04, "PBEsol": -0.05, "RPBE": -0.04}, "easiest_top_over_the_lowest_state_in_the_perfect_crystal_eV": {"r²SCAN": 2.74, "PBEsol": 3.0, "RPBE": 2.6}, "easiest_direction_less_the_perfect_crystal_eV": {"r²SCAN": -1.85, "PBEsol": -1.92, "RPBE": -1.73}, "agreement": "The methods agree on the sign. In r²SCAN, PBEsol and RPBE the activation energy is lower along the boundary. They span 0.19 eV, or 10% of the largest.", "with_the_segregation_energy_counted": {"about": "That difference plus the segregation energy is the change in the activation energy of the flux of Mo, while it's dilute and in equilibrium with the perfect crystal. A strongly bound one soon fills its sites, and then gains less.", "easiest_direction_less_the_perfect_crystal_eV": {"r²SCAN": -1.89, "PBEsol": -1.96, "RPBE": -1.77}, "agreement": "The methods agree on the sign. In r²SCAN, PBEsol and RPBE that flux has a lower activation energy along the boundary. They span 0.19 eV, or 10% of the largest."}, "log10_rates": {"about": "The common logarithm of (kT/h) exp(−E/kT), per second, with that activation energy as E. The prefactor is assumed, and entropies and correlation are left out, so it may be off by a few powers of ten.", "at_100_C": {"easiest direction": {"r²SCAN": -24.7, "PBEsol": -28.3, "RPBE": -22.8, "spread": 5.5}, "perfect crystal": {"r²SCAN": -49.6, "PBEsol": -54.1, "RPBE": -46.1, "spread": 8.0}}, "at_400_C": {"easiest direction": {"r²SCAN": -7.7, "PBEsol": -9.7, "RPBE": -6.6, "spread": 3.1}, "perfect crystal": {"r²SCAN": -21.5, "PBEsol": -24.0, "RPBE": -19.6, "spread": 4.4}}}}, "structures": {"of": "Mo in place of Ir, with one Ir vacancy, at the boundary, relaxed in r²SCAN", "cell_A": [[9.5158, -4.5086, 0.0], [0.0, 9.0173, 0.0], [0.0, 0.0, 25.7641]], "boundary_at_z_A": 12.88, "symbols": "Ir Ir Ir Ir Ir Ir Ir Ir Ir Ir Ir Ir Ir Ir Ir Ir Ir Ir Ir Ir Ir Ir Ir Ir Ir Ir Ir Ir Ir Ir Ir Ir Ir Ir Ir Ir Ir Ir Ir Ir Ir Ir Ir Ir Ir Ir Ir Ir Ir Ir Ir Ir Ir Ir Ir Ir Ir Ir Ir Ir Ir Ir Ir Ir Ir Ir Ir Ir Ir Ir Ir Ir Ir Ir Ir Ir Ir Ir Ir Ir Ir Ir Ir Ir Ir Ir Ir Ir Ir Ir Ir Ir Ir Ir Ir Ir Ir Ir Ir Ir Ir Ir Ir Ir Ir Ir Ir Ir Ir Ir Ir Ir Ir Ir Ir Ir Ir Ir Ir Ir Ir Ir Ir Ir Ir Ir Ir Ir Ir Ir Ir Ir Ir Ir Ir Ir Ir Ir Ir Ir Ir Ir Ir Ir Ir Ir Ir Ir Ir Ir Ir Ir Mo", "lowest_form_A": [[0.68, 2.23, 0.0], [2.04, 0.2, 1.29], [2.04, 0.2, 24.47], [2.04, 6.74, 0.0], [3.4, 4.71, 1.29], [3.4, 4.71, 24.47], [3.4, 2.23, 0.0], [4.76, 0.2, 1.29], [4.76, 0.2, 24.47], [4.76, 6.74, 0.0], [6.12, 4.71, 1.29], [6.12, 4.71, 24.47], [6.12, 2.23, 0.0], [7.48, 0.2, 1.29], [7.48, 0.2, 24.47], [7.48, 6.74, 0.0], [8.84, 4.71, 1.29], [8.84, 4.71, 24.47], [8.84, 2.23, 0.0], [10.2, 0.2, 1.29], [10.2, 0.2, 24.47], [2.04, 2.67, 2.35], [0.68, 0.62, 3.56], [3.4, 3.08, 4.71], [2.04, 1.03, 5.88], [2.05, 3.49, 7.04], [0.67, 1.44, 8.2], [2.04, 1.86, 10.54], [2.02, 4.32, 11.58], [3.41, 2.26, 12.86], [2.05, 4.3, 14.18], [2.04, 1.84, 15.21], [3.4, 3.89, 16.44], [0.68, 1.44, 17.57], [2.04, 3.48, 18.74], [2.04, 1.02, 19.89], [3.4, 3.07, 21.06], [0.68, 0.62, 22.2], [2.04, 2.67, 23.42], [3.4, 7.18, 2.35], [2.04, 5.13, 3.56], [4.76, 7.58, 4.7], [3.4, 5.53, 5.87], [3.4, 7.97, 7.02], [2.06, 5.93, 8.21], [4.77, 8.4, 9.35], [3.42, 6.36, 10.54], [3.42, 8.83, 11.59], [4.77, 6.81, 12.86], [3.41, 8.8, 14.15], [3.4, 6.34, 15.21], [4.77, 8.4, 16.41], [2.04, 5.94, 17.57], [3.41, 7.99, 18.72], [3.4, 5.53, 19.89], [4.76, 7.58, 21.06], [2.04, 5.13, 22.2], [3.4, 7.18, 23.42], [4.76, 2.67, 2.34], [3.4, 0.62, 3.57], [6.13, 3.07, 4.68], [4.76, 1.03, 5.88], [4.75, 3.48, 7.04], [3.4, 1.46, 8.21], [6.11, 3.9, 9.34], [4.77, 1.83, 10.56], [4.78, 4.33, 11.6], [6.13, 2.28, 12.89], [4.75, 4.29, 14.17], [4.77, 1.84, 15.2], [6.12, 3.88, 16.43], [3.4, 1.43, 17.57], [4.76, 3.48, 18.74], [4.76, 1.02, 19.89], [6.12, 3.07, 21.07], [3.4, 0.62, 22.2], [4.76, 2.67, 23.42], [6.12, 7.18, 2.35], [4.76, 5.13, 3.56], [7.47, 7.58, 4.7], [6.12, 5.54, 5.88], [6.12, 8.01, 7.02], [4.76, 5.94, 8.2], [7.43, 8.41, 9.36], [6.12, 6.38, 10.56], [7.47, 6.81, 12.86], [6.12, 8.82, 14.08], [6.12, 6.36, 15.18], [7.47, 8.4, 16.41], [4.76, 5.94, 17.57], [6.12, 7.99, 18.73], [6.12, 5.53, 19.89], [7.48, 7.58, 21.06], [4.76, 5.13, 22.2], [6.12, 7.18, 23.42], [7.48, 2.67, 2.34], [6.12, 0.62, 3.56], [8.84, 3.07, 4.7], [7.48, 1.03, 5.88], [7.47, 3.48, 7.02], [6.12, 1.45, 8.23], [8.86, 3.89, 9.33], [7.46, 1.82, 10.55], [7.49, 4.31, 11.59], [8.83, 2.26, 12.86], [7.48, 4.3, 14.17], [7.47, 1.84, 15.2], [8.84, 3.89, 16.43], [6.12, 1.44, 17.56], [7.48, 3.48, 18.74], [7.48, 1.02, 19.89], [8.84, 3.07, 21.06], [6.12, 0.62, 22.2], [7.48, 2.67, 23.42], [8.84, 7.18, 2.34], [7.48, 5.13, 3.56], [10.18, 7.58, 4.7], [8.83, 5.54, 5.87], [8.83, 8.0, 7.03], [7.47, 5.96, 8.2], [10.21, 8.4, 9.33], [8.81, 6.37, 10.55], [8.8, 8.81, 11.58], [10.2, 6.78, 12.88], [8.83, 8.81, 14.15], [8.83, 6.35, 15.21], [10.2, 8.4, 16.42], [7.47, 5.94, 17.56], [8.83, 7.99, 18.72], [8.84, 5.53, 19.89], [10.2, 7.58, 21.06], [7.48, 5.13, 22.2], [8.84, 7.18, 23.42], [10.2, 2.67, 2.35], [8.84, 0.62, 3.56], [11.56, 3.07, 4.72], [10.2, 1.03, 5.88], [10.19, 3.51, 7.01], [8.84, 1.44, 8.2], [11.57, 3.9, 9.33], [10.2, 1.84, 10.54], [10.2, 4.29, 11.59], [11.56, 2.27, 12.88], [10.19, 4.3, 14.17], [10.2, 1.84, 15.21], [11.56, 3.89, 16.42], [8.84, 1.44, 17.57], [10.2, 3.48, 18.74], [10.2, 1.02, 19.89], [11.56, 3.07, 21.06], [8.84, 0.62, 22.2], [10.2, 2.67, 23.42], [3.41, 3.87, 9.37]], "top_of_the_easiest_route_A": [[0.68, 2.23, 0.0], [2.04, 0.2, 1.29], [2.04, 0.2, 24.47], [2.04, 6.74, 0.0], [3.4, 4.71, 1.29], [3.4, 4.71, 24.47], [3.4, 2.23, 0.0], [4.76, 0.2, 1.29], [4.76, 0.2, 24.47], [4.76, 6.74, 0.0], [6.12, 4.71, 1.29], [6.12, 4.71, 24.47], [6.12, 2.23, 0.0], [7.48, 0.2, 1.29], [7.48, 0.2, 24.47], [7.48, 6.74, 0.0], [8.84, 4.71, 1.29], [8.84, 4.71, 24.47], [8.84, 2.23, 0.0], [10.2, 0.2, 1.29], [10.2, 0.2, 24.47], [2.04, 2.67, 2.34], [0.68, 0.63, 3.56], [3.4, 3.08, 4.69], [2.05, 1.05, 5.87], [2.04, 3.51, 7.03], [0.7, 1.47, 8.2], [3.41, 3.94, 9.36], [2.07, 1.95, 10.59], [3.43, 2.17, 12.93], [2.0, 4.27, 14.1], [2.02, 1.8, 15.22], [3.39, 3.86, 16.41], [0.67, 1.4, 17.57], [2.04, 3.46, 18.72], [2.04, 1.0, 19.89], [3.4, 3.06, 21.06], [0.68, 0.61, 22.2], [2.04, 2.66, 23.42], [3.4, 7.18, 2.34], [2.04, 5.14, 3.56], [4.76, 7.59, 4.7], [3.41, 5.55, 5.87], [3.41, 8.02, 7.01], [2.04, 5.98, 8.2], [4.78, 8.47, 9.32], [3.43, 6.44, 10.42], [3.41, 8.85, 11.59], [4.74, 6.73, 12.84], [3.38, 8.73, 14.17], [3.39, 6.3, 15.22], [4.75, 8.36, 16.42], [2.03, 5.92, 17.56], [3.39, 7.96, 18.74], [3.39, 5.51, 19.89], [4.76, 7.56, 21.06], [2.04, 5.12, 22.2], [3.4, 7.17, 23.42], [4.76, 2.67, 2.34], [3.4, 0.63, 3.56], [6.12, 3.09, 4.7], [4.76, 1.05, 5.87], [4.77, 3.51, 7.02], [3.41, 1.49, 8.2], [6.11, 3.92, 9.35], [4.75, 1.92, 10.56], [6.14, 2.27, 12.87], [4.72, 4.27, 13.97], [4.75, 1.81, 15.21], [6.11, 3.86, 16.43], [3.39, 1.4, 17.56], [4.74, 3.46, 18.72], [4.75, 1.01, 19.89], [6.11, 3.06, 21.06], [3.4, 0.61, 22.2], [4.76, 2.66, 23.42], [6.12, 7.18, 2.35], [4.76, 5.14, 3.56], [7.49, 7.6, 4.71], [6.13, 5.55, 5.87], [6.13, 8.01, 7.02], [4.79, 5.98, 8.2], [7.48, 8.42, 9.33], [6.13, 6.35, 10.53], [6.12, 8.84, 11.6], [7.46, 6.75, 12.86], [6.11, 8.78, 14.17], [6.09, 6.3, 15.19], [7.46, 8.37, 16.42], [4.75, 5.91, 17.56], [6.11, 7.97, 18.74], [6.11, 5.51, 19.89], [7.48, 7.56, 21.06], [4.75, 5.12, 22.2], [6.12, 7.17, 23.42], [7.48, 2.68, 2.35], [6.12, 0.63, 3.56], [8.84, 3.09, 4.71], [7.48, 1.04, 5.86], [7.48, 3.51, 7.03], [6.13, 1.48, 8.19], [8.86, 3.91, 9.34], [7.47, 1.87, 10.54], [7.47, 4.32, 11.58], [8.85, 2.25, 12.86], [7.45, 4.26, 14.15], [7.46, 1.81, 15.22], [8.82, 3.86, 16.42], [6.11, 1.41, 17.57], [7.47, 3.46, 18.74], [7.47, 1.0, 19.9], [8.83, 3.06, 21.06], [6.11, 0.61, 22.2], [7.48, 2.66, 23.42], [8.84, 7.18, 2.35], [7.48, 5.14, 3.56], [10.21, 7.6, 4.71], [8.85, 5.55, 5.87], [8.85, 8.02, 7.03], [7.5, 5.96, 8.2], [10.22, 8.43, 9.35], [8.87, 6.38, 10.55], [8.85, 8.82, 11.59], [10.18, 6.77, 12.88], [8.84, 8.78, 14.16], [8.82, 6.32, 15.22], [10.16, 8.36, 16.46], [7.46, 5.92, 17.56], [8.82, 7.96, 18.75], [8.83, 5.51, 19.89], [10.2, 7.56, 21.06], [7.47, 5.12, 22.2], [8.84, 7.17, 23.42], [10.2, 2.68, 2.35], [8.84, 0.63, 3.56], [11.56, 3.08, 4.7], [10.2, 1.04, 5.87], [10.2, 3.51, 7.02], [8.84, 1.45, 8.2], [11.57, 3.94, 9.33], [10.21, 1.82, 10.55], [10.22, 4.33, 11.6], [11.56, 2.22, 12.85], [10.18, 4.28, 14.17], [10.18, 1.8, 15.21], [11.54, 3.86, 16.43], [8.82, 1.41, 17.56], [10.18, 3.46, 18.74], [10.19, 1.0, 19.89], [11.55, 3.05, 21.06], [8.83, 0.61, 22.2], [10.19, 2.66, 23.42], [3.14, 4.48, 11.88]]}, "run_times": ["search for forms and paths on the learned potential PET-MAD, 17 runs (107 to 154 atoms): 2 to 2,182 s each on 8 vCPUs (AMD EPYC, Intel Xeon).", "search for forms and paths on the learned potential PET-MAD, 2 runs (153 to 155 atoms): 603 to 4,825 s each on 16 vCPUs (Intel Xeon).", "force constants on the learned potential PET-MAD, from which DFT's optimiser starts, 19 runs (153 to 154 atoms): 42 to 195 s each on 8 vCPUs (AMD EPYC, Intel Xeon).", "r²SCAN relaxations of forms, paths and saddles in the DFT code, 21 runs (153 to 154 atoms): 14 to 92 s each on one H100.", "r²SCAN single point, with a search for lower electronic states, in the DFT code, 23 runs (107 to 154 atoms): 45 to 96 s each on one H100.", "PBEsol stresses of the perfect crystal, for its lattice, in the DFT code (1 atoms): 5 s on 16 vCPUs (AMD EPYC).", "PBEsol single point, with a search for lower electronic states, in the DFT code, 7 runs (153 to 154 atoms): 26 to 47 s each on one H100.", "RPBE stresses of the perfect crystal, for its lattice, in the DFT code (1 atoms): 5 s on 16 vCPUs (AMD EPYC).", "RPBE single point, with a search for lower electronic states, in the DFT code, 7 runs (153 to 154 atoms): 25 to 37 s each on one H100.", "r²SCAN single point, with a search for lower electronic states, in the DFT code, 2 runs (108 to 154 atoms): 49 to 67 s each on one H200.", "PBEsol single point, with a search for lower electronic states, in the DFT code (154 atoms): 23 s on one H200.", "RPBE single point, with a search for lower electronic states, in the DFT code (154 atoms): 34 s on one H200.", "r²SCAN relaxations of forms, paths and saddles in the DFT code, 7 runs (107 to 108 atoms): 246 to 1,227 s each on 8 vCPUs (AMD EPYC, AMD EPYC 9755, Intel Xeon, Intel Xeon Platinum 8488C).", "PBEsol single point, with a search for lower electronic states, in the DFT code, 5 runs (107 to 108 atoms): 201 to 459 s each on 8 vCPUs (AMD EPYC, AMD EPYC 9755).", "RPBE single point, with a search for lower electronic states, in the DFT code, 5 runs (107 to 108 atoms): 217 to 468 s each on 8 vCPUs (AMD EPYC, AMD EPYC 9755, Intel Xeon)."]}